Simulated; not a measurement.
{"reaction": "Ru(tmm)(CO)2 + HOSiH2OSiH2OH → RuH(OSiH2OSiH2OH)(tmm)(CO)2", "site": "HOSiH2OSiH2OH stands for a pair of neighbouring silanols. The surface is silica.", "fragment": "Ru(tmm)(CO)2 is a fragment of the precursor Ru(tmm)(CO)3, and the cost of making it is left out.", "what": "Oxidative addition. It breaks H–O, and makes Ru–H and Ru–O.", "abbreviations": {"tmm": "trimethylenemethane, C4H6"}, "about": "In area-selective deposition, unwanted growth often starts at a few sites or flaws of the surface that should stay bare. This is one first reaction at such a site, of a precursor, a fragment of one, an inhibitor, a co-reactant or a by-product. The second reactant is a small molecule that stands for one site of a surface, and its other groups only cap the bonds that would go on into the solid. It's free in the gas, so it lacks the solid's stiffness, crowding and neighbouring sites, and a cap that bends round and binds can set a value or a trend. Each molecule is taken as a monomer, though some dimerise, as many of Al's do. The entropies and rates are those of two free molecules, so they don't give a chance of sticking to a surface. The reaction was listed by rule, so the same pair may react faster in another way, and its molecules may never have been made. A complex may be held by a cap, and needn't be the lowest. Formulas show which atoms were joined at the start, and no multiple bonds.", "method": {"program": "PySCF 2.15.1, in Gaussian basis sets with density fitting. Elements beyond Kr have scalar-relativistic core potentials, and lighter ones no relativity.", "search": "The learned potential OrbMol-v2 searched each molecule's shapes, conformers and spins. It sought the path from random guesses with the bonds half made, and by drawing the free molecules together, and followed each saddle down on both sides. Isomers of one complex are taken to interconvert freely.", "structures": "The lowest few forms of each molecule and the lowest path's saddles were relaxed in ωB97X-D3(BJ), in def2-TZVP with def2-SVP on C and H. So were that path's intermediates, and the reactants' complex and the deepest one where the potential binds them by over 34 kJ/mol, in one whole spin. That functional also gave the harmonic vibrations (by finite differences), the dipoles, the Mayer bond orders and the Hirshfeld charges, whose free atoms are spherical, spin-restricted Hartree–Fock ones.", "energies": "Single points on those structures in def2-TZVPD, with no counterpoise correction. ωB97M-V is the main method, and each molecule has the spin that is lowest in it. Open shells are unrestricted, and so is a singlet saddle, pair's complex or molecule with a partly filled d shell, where ωB97X-D3(BJ) finds that lower. Those states were tested for stability only in that functional, from which the others start. The d⁰ molecules of Cr, Ru and Os were tested too, unless a doubt says otherwise, but are taken as open shells only where all four functionals prefer that by 8 kJ/mol or more, since exact exchange favours it. Other singlet molecules are restricted and untested. r²SCAN has no exact exchange, and usually puts barriers too low. Spin–orbit coupling is left out, but for the levels of free O, OH and halogen atoms, which are from separate first-order PBE0 runs in our DFT code.", "thermal_terms": "Ideal gases at 1 bar, of rigid rotors with unscaled harmonic vibrations, each in one conformer. The entropy of modes under about 100 cm⁻¹ is damped by Grimme's formula. All the methods share these terms.", "rates": "Transition-state theory from the free reactants over each saddle, with Eckart's tunnelling. That is in series with their meeting, as hard spheres 5 Å across, and with the products' parting, by detailed balance with such a meeting (or for a single product, with its falling apart at kT/h). They're forward rates, in the limit of high pressure, with any complex in a steady state. An error of 10 kJ/mol changes one eightfold at 300 °C. The shared entropies' error can be tenfold too, and isn't in the spread."}, "known_errors": ["Against measurements on small molecules, ωB97M-V missed three of our five marks. Its reaction enthalpies are off by 7 kJ/mol on average (8%) in 27 cases with no transition metal, which passed, and by 20 (24%) in 14 with one, which missed. Its 16 rates of abstraction are off threefold on average, which passed. Its 12 other rates are off twentyfold, and their changes between like cases by 106%, which missed. The worst are its only two of transition metals: Ti(NMe2)4 with NH3 is ten million times too slow, for no known reason, and Fe(CO)4 with H2, which changes spin, 20,000 times too fast. Its 20 activation energies are off by 7 kJ/mol (42%), which missed. In that order CCSD(T), which lacks that Ti case, is off by 6%, 16%, elevenfold, eightfold and 21%. Four more cases have no calculated rate. Nearly all the rates are of silanes and germanes, and none is of Mo, W, Ru, Rh or Ir, nor of an exchange between centres, a silylation, an addition to an oxo or a transfer of O.", "In 47 random cases with a rate, most of them small, a separate search from other random starts gave one over ten times higher in 1 (2%), by 300,000 times, and over ten times lower in 2.", "DFT refines only the potential's lowest saddle for a stage, unless that fails. ", "No site's model was checked against a measurement on a surface. So a small difference between two sites may be chance."], "molecules": {"Ru(tmm)(CO)2": {"spin": "singlet", "charges_e": ["Ru +0.34"], "dipole_D": 1.52, "symmetry_number": 1}, "HOSiH2OSiH2OH": {"spin": "singlet", "reacting_bonds": ["H–O 0.97 Å, order 0.93"], "dipole_D": 2.44, "symmetry_number": 1}, "RuH(OSiH2OSiH2OH)(tmm)(CO)2": {"search": "This form is from a further search, which tried other starts in this spin. It's 87 kJ/mol under the first search's in ωB97M-V, from which the path was sought.", "spin": "singlet", "other_spins_over_it_kJ_mol": {"triplet": {"ωB97M-V": 87.0, "PW6B95-D3(BJ)": 86.2, "PBE0-D3(BJ)": 81.5, "r²SCAN-D4": 59.6}}, "reacting_bonds": ["Ru–H 1.66 Å, order 0.58", "Ru–O 2.08 Å, order 0.53"], "charges_e": ["Ru +0.43"], "dipole_D": 5.7, "symmetry_number": 1}}, "the_parted_bond_in_the_product": "H–O 2.45 Å, order 0.00", "reaction_enthalpy_at_298_K_kJ_mol": {"ωB97M-V": 41.8, "PW6B95-D3(BJ)": 45.5, "PBE0-D3(BJ)": 38.0, "r²SCAN-D4": 19.8, "range": "25.7 kJ/mol, 71% of their mean size", "signs": "agree"}, "of_which_zero_point_kJ_mol": 0.9, "reaction_entropy_at_298_K_J_mol_K": -206.9, "ωB97M-V_reaction_free_energy_at_1_bar_kJ_mol": {"100 °C": 119.6, "200 °C": 140.9, "300 °C": 162.2, "400 °C": 183.4}, "paths": [{"whole_spin": "singlet", "tries": 300, "path": "The lowest found. A lower one may exist.", "stages": [{"saddle_between": "the reactants' complex and the product, by descents on the potential, whose saddle is like this one", "imaginary_mode_cm-1": "947i", "enthalpy_over_the_free_reactants_at_298_K_kJ_mol": {"ωB97M-V": 68.7, "PW6B95-D3(BJ)": 73.2, "PBE0-D3(BJ)": 66.8, "r²SCAN-D4": 51.9, "range": "21.3 kJ/mol, 33% of their mean size", "signs": "agree"}, "of_which_zero_point_kJ_mol": -6.8, "entropy_at_298_K_J_mol_K": -201.2, "parting": ["H–O 1.59 Å, order 0.15"], "forming": ["Ru–H 1.60 Å, order 0.57", "Ru–O 2.15 Å, order 0.46"], "other_bonds_between_the_two": ["C–H 1.82 Å, order 0.13"], "charge_on_the_first_reactants_atoms_e": 0.28, "structure_Å": "Ru 0.00 0.00 0.00; C -0.01 -0.82 -2.01; H -0.87 -1.45 -2.24; H 0.96 -1.19 -2.36; C -0.22 0.61 -1.95; C -1.45 0.98 -1.32; H -1.63 2.04 -1.10; H -2.35 0.40 -1.55; C 0.94 1.31 -1.50; H 0.86 2.36 -1.22; H 1.93 0.99 -1.86; C 1.65 -0.73 0.74; O 2.62 -1.14 1.17; C -1.05 -1.47 0.55; O -1.68 -2.39 0.79; O 0.00 1.43 1.60; H -0.95 0.19 1.28; Si -0.73 2.86 1.54; H -0.36 3.63 2.75; H -0.39 3.65 0.32; O -2.38 2.73 1.52; Si -3.50 1.58 1.78; H -4.07 1.10 0.50; H -4.55 2.15 2.66; O -2.85 0.23 2.47; H -2.51 0.31 3.37"}], "lowest_complexes_found": [{"what": "the reactants' complex", "enthalpy_over_the_free_reactants_at_298_K_kJ_mol": {"ωB97M-V": -129.0, "PW6B95-D3(BJ)": -116.6, "PBE0-D3(BJ)": -129.5, "r²SCAN-D4": -124.9, "range": "12.9 kJ/mol, 10% of their mean size", "signs": "agree"}, "entropy_at_298_K_J_mol_K": -198.0, "parting": ["H–O 0.96 Å, order 0.93"], "forming": ["Ru–H 3.45 Å, order 0.00", "Ru–O 3.34 Å, order 0.00"], "other_bonds_between_the_two": ["Ru–Si 2.43 Å, order 0.63", "Ru–H 1.64 Å, order 0.50", "C–Si 2.86 Å, order 0.15"], "charge_on_the_first_reactants_atoms_e": 0.14}]}], "rates": {"°C": [100, 200, 300, 400], "log10_rate_constant_cm3_per_molecule_and_s": {"ωB97M-V": [-26.3, -24.3, -22.9, -21.9], "PW6B95-D3(BJ)": [-27.0, -24.8, -23.3, -22.2], "PBE0-D3(BJ)": [-26.1, -24.1, -22.7, -21.7], "r²SCAN-D4": [-24.0, -22.4, -21.3, -20.6], "range": [3.0, 2.4, 2.0, 1.6]}, "ωB97M-V_log10_chance_per_collision": [-16.8, -14.7, -13.4, -12.4], "ωB97M-V_limited_at_300_°C_by": "a saddle", "ωB97M-V_tunnelling_factor_at_the_highest_saddle": [1.8, 1.5, 1.3, 1.2]}, "doubts": ["Some of these results are doubtful; see the notes after them."], "notes_on_the_results": {"doubts": ["The pair has a bound form at -129 kJ/mol in ωB97M-V, far under both the free reactants and the products. Unless only a cap holds that, the molecule may stay on the site instead, or react in another way.", "In the product the new H bridges the metal and a ligand's carbon (C–H 1.50 Å, order 0.31), so it's no plain hydride.", "The proton passes straight from the first OH. ", "In ωB97X-D3(BJ) RuH(OSiH2OSiH2OH)(tmm)(CO)2 has a singlet form at least 142 kJ/mol lower, in which a new C–H bond has formed and a ligand has left the Ru, so it may not last."]}, "run_times": ["search over shapes, conformers and spins, with the learned potential OrbMol-v2, 2 runs (11 to 15 atoms): 36 to 71 s each on 4 vCPUs (AMD EPYC, Intel Xeon).", "ωB97X-D3(BJ) relaxations and vibrations, and single points in four functionals, in PySCF, 2 runs (11 to 15 atoms): 267 to 1,134 s each on 8 vCPUs (AMD EPYC).", "search over shapes, conformers and spins, with the learned potential OrbMol-v2 (26 atoms): 332 s on 16 vCPUs (AMD EPYC).", "ωB97X-D3(BJ) relaxations and vibrations, and single points in four functionals, in PySCF, 2 runs (26 atoms): 6,579 to 15,044 s each on 16 vCPUs (AMD EPYC, Intel Xeon).", "search for a reaction's path, with the learned potential OrbMol-v2, 6 runs (26 atoms): 902 to 1,486 s each on 16 vCPUs (AMD EPYC).", "ωB97X-D3(BJ) saddle search and vibrations, and single points in four functionals, in PySCF, 3 runs (26 atoms): 4,054 to 8,168 s each on 16 vCPUs (AMD EPYC, Intel Xeon).", "ωB97X-D3(BJ) relaxation of a complex, its vibrations, and single points in four functionals, in PySCF (26 atoms): 5,844 s on 16 vCPUs (AMD EPYC)."]}